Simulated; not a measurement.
{"formula": "MgNi7As2", "space_group": "I4/mmm", "property": "plasma frequency and Fermi velocity", "method": {"name": "r²SCAN", "program": "The DFT code and BoltzTraP2 26.3.1", "known_error": "In our tests on 28 metals, its plasma frequencies missed the measured ones by 13% in the median and were mostly too high, most of all in the magnets Fe and FeSn, at 1.7 and 2.6 times the measured."}, "notes": ["BoltzTraP2 interpolated the bands from 456 irreducible k-points. The sums over the Fermi surface are at 300 K, without spin–orbit coupling. The plasma frequency is Drude's, unscreened. All electrons are taken to have one mean free path λ, which isn't calculated. Correlations that make electrons heavier are left out."], "values": {"plasma_frequency_eV": 3.64, "rms_fermi_velocity_1e5_m_per_s": 4.07, "resistivity_times_mean_free_path_1e-16_ohm_m2": 16.6, "lowest_plasma_frequency_eV": 3.55, "highest_plasma_frequency_eV": 3.81, "resistivity_times_mean_free_path_along_best_axis_1e-16_ohm_m2": 15.6, "resistivity_times_mean_free_path_along_worst_axis_1e-16_ohm_m2": 17.1}, "structure": {"cell": {"a": 3.692, "c": 18.492}, "sites": [["Mg", "2a", 0, 0, 0], ["Ni", "2b", 0, 0, 0.5], ["Ni", "4d", 0, 0.5, 0.25], ["Ni", "8g", 0, 0.5, 0.0971], ["As", "4e", 0, 0, 0.3291]], "relaxed_in": "r²SCAN", "starting_structure": "a guess, made by putting other elements into a known structure and scaling its cell"}, "ground_state": {"method": "r²SCAN", "program": "dft", "energy_above_hull_meV_per_atom": 79, "magnetic_order": "none"}, "notes_on_the_results": {"notes": ["The plasma frequency is 3.55 eV in the ab plane and 3.81 along c, with a root mean square of 3.64. On their own k-mesh, these sums have 0.39 states per eV and atom at the Fermi level.", "The resistivity times λ is 17.1 × 10⁻¹⁶ Ω m² in the ab plane and 15.6 along c, with a harmonic mean of 16.6."]}, "run_times": {"this_property": ["r²SCAN single point with band energies (10 atoms, 512 k-points, bands at 72 k-points): 18 s on 4 vCPUs (AMD EPYC).", "r²SCAN single point with band energies, 4 runs (10 atoms, 512 k-points): from 10 s (bands at 180 k-points) to 18 s (bands at 456 k-points) on 16 vCPUs, summing to 54 s.", "BoltzTraP2, band interpolation and Boltzmann transport, 3 runs (10 atoms, 9 bands): from 5 s (180 irreducible k-points) to 9 s (456 irreducible k-points) on 4 vCPUs (AMD EPYC), summing to 20 s.", "Together these used 17 vCPU-minutes."]}}